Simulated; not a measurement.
{"formula": "Sc3HfIr12", "space_group": "P4/mmm", "property": "Bader charges", "method": {"name": "r²SCAN, with Bader's analysis of the density", "program": "our DFT code", "known_error": "In our tests on over 100 crystals, our DFT code's and VASP's mean charges of an element differed by 0.01 e in the median, and by about 0.3 e at most, in perchlorates, where our DFT code's match a calculation with all the electrons."}, "notes": ["Sites are numbered by element in the order of the structure's list, and are given only where an element's atoms differ by 0.05 e or more.", "A Bader charge is not an oxidation state: in a salt it's usually smaller, and in an alloy it also counts how the atoms share the space.", "Our own script averages the atoms' charges, and gives any maximum of the density on a bond between two like atoms of a non-metal or metalloid to those atoms.", "Electrons between the atoms, as in an electride, count as an atom's unless the density has a maximum there.", "The values leave out spin–orbit coupling."], "structure": {"cell": {"a": 3.926, "c": 15.691}, "sites": [["Sc", "1a", 0, 0, 0], ["Sc", "2g", 0, 0, 0.2496], ["Hf", "1b", 0, 0, 0.5], ["Ir", "1c", 0.5, 0.5, 0], ["Ir", "1d", 0.5, 0.5, 0.5], ["Ir", "2h", 0.5, 0.5, 0.249], ["Ir", "4i", 0, 0.5, 0.1247], ["Ir", "4i", 0, 0.5, 0.3745]], "relaxed_in": "r²SCAN", "starting_structure": "a guess, made by putting other elements into another crystal's structure, and relaxing or resizing it with learned potentials"}, "values": {"mean_charges_e": {"Sc": 1.64, "Hf": 1.9, "Ir": -0.57}, "charges_of_unlike_sites_e": {"Ir1": -0.54, "Ir2": -0.62, "Ir3": -0.55, "Ir4": -0.55, "Ir5": -0.59}, "mean_basin_volumes_Å3": {"Sc": 8.7, "Hf": 10.7, "Ir": 17.1}}, "ground_state": {"method": "r²SCAN", "program": "our DFT code", "energy_above_hull_meV_per_atom": 9, "magnetic_order": "none"}, "run_times": {"this_property": ["Our DFT code, r²SCAN single point with Bader charges (16 atoms, 864 k-points): 44 s on 16 vCPUs (Intel Xeon)."]}}